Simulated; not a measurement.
{"formula": "Ra2NiCoS4", "space_group": "P4mm", "property": "Bader charges", "method": {"name": "r²SCAN, with Bader's analysis of the density", "program": "our DFT code", "known_error": "In our tests on over 100 crystals, our DFT code's and VASP's mean charges of an element differed by 0.01 e in the median, and by about 0.3 e at most, in perchlorates, where our DFT code's match a calculation with all the electrons."}, "notes": ["Sites are numbered by element in the order of the structure's list, and are given only where an element's atoms differ by 0.05 e or more.", "A Bader charge is not an oxidation state: in a salt it's usually smaller, and in an alloy it also counts how the atoms share the space.", "Our own script averages the atoms' charges, and gives any maximum of the density on a bond between two like atoms of a non-metal or metalloid to those atoms.", "Electrons between the atoms, as in an electride, count as an atom's unless the density has a maximum there.", "The values leave out spin–orbit coupling.", "The remaining notes are on the crystal's structure and ground state.", "Nearly all the compounds of Ra from which the hull is built are copies of like elements' compounds, so a missing competing phase is likelier than usual.", "r²SCAN can give a metal moments that are too large, or that the real one lacks, and can choose the wrong order."], "caution": "The crystal's structure or ground state is in some doubt; see the notes after the results.", "values": {"mean_charges_e": {"Ra": 1.52, "Ni": 0.74, "Co": 0.88, "S": -1.17}, "charges_of_unlike_sites_e": {"S1": -1.3, "S2": -1.31, "S3": -1.03}, "mean_basin_volumes_Å3": {"Ra": 29.5, "Ni": 11.6, "Co": 11.7, "S": 27.6}}, "structure": {"cell": {"a": 4.619, "c": 9.038}, "sites": [["Ra", "1a", 0, 0, 0], ["Ra", "1b", 0.5, 0.5, 0.3961], ["Ni", "1a", 0, 0, 0.6136], ["Co", "1b", 0.5, 0.5, 0.7814], ["S", "1a", 0, 0, 0.3569], ["S", "1b", 0.5, 0.5, 0.0356], ["S", "2c", 0.5, 0, 0.6929]], "relaxed_in": "r²SCAN", "starting_structure": "a guess, made by putting other elements into another crystal's structure, with its cell estimated from like compounds, by learned potentials and a fit to DFT's volumes"}, "ground_state": {"method": "r²SCAN", "program": "our DFT code", "energy_above_hull_meV_per_atom": 29, "magnetic_order": "antiferromagnetic"}, "notes_on_the_results": {"notes": ["The remaining notes are on the crystal's structure and ground state.", "The ground state's bands, in r²SCAN, touch or overlap only slightly, and that functional can close a real gap.", "Spin–orbit coupling takes the ground state's density of states at the Fermi level from 0.17 to 0.29 per eV per atom."]}, "run_times": {"this_property": ["Our DFT code, r²SCAN single point with Bader charges (16 atoms, 240 k-points, spin-polarised): 2.7 min on 16 vCPUs (Intel Xeon)."]}}